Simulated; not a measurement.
{"reaction": "Ni(CH2CHCH2)Cp + SiH3N(CH3)2 → Ni(N(CH3)2)Cp + SiH3CH2CHCH2", "what": "Exchange of ligands in the gas: CH2CHCH2 on Ni changes places with N(CH3)2 on the Si of SiH3N(CH3)2.", "abbreviations": {"Cp": "cyclopentadienyl, C5H5", "CH2CHCH2": "allyl"}, "about": "One reaction of two uncharged molecules in the gas. The first is a precursor for atomic layer or chemical vapour deposition, a fragment of one or the product of its earlier exchanges, and the other a co-reactant, etchant, by-product or radical that it may meet. Such reactions run where doses overlap, and are only analogues of those on a surface. The reaction was listed by rule, so the same pair may react faster in another way, and its molecules may never have been made. Each is taken as a monomer, though some, such as BH3 and many of Al's, dimerise. Formulas show which atoms are joined, and no multiple bonds.", "method": {"program": "PySCF 2.15.1, in Gaussian basis sets with density fitting. Elements beyond Kr have scalar-relativistic core potentials, and lighter ones no relativity.", "search": "The learned potential OrbMol-v2 searched each molecule's shapes, conformers and spins. It sought the path from random guesses with the bonds half made, and by drawing the free molecules together, and followed each saddle down on both sides. Isomers of one complex are taken to interconvert freely.", "structures": "The lowest few forms of each molecule and the lowest path's saddles were relaxed in ωB97X-D3(BJ), in def2-TZVP with def2-SVP on C and H. So were that path's intermediates, and the reactants' complex and the deepest one where the potential binds them by over 34 kJ/mol, in one whole spin. That functional also gave the harmonic vibrations (by finite differences), the dipoles, the Mayer bond orders and the Hirshfeld charges, whose free atoms are spherical, spin-restricted Hartree–Fock ones.", "energies": "Single points on those structures in def2-TZVPD, with no counterpoise correction. ωB97M-V is the main method, and each molecule has the spin that is lowest in it. Open shells are unrestricted, and so is a singlet saddle, pair's complex or molecule with a partly filled d shell, where ωB97X-D3(BJ) finds that lower. Those states were tested for stability only in that functional, from which the others start. The d⁰ molecules of Cr, Ru and Os were tested too, unless a doubt says otherwise, but are taken as open shells only where all four functionals prefer that by 8 kJ/mol or more, since exact exchange favours it. Other singlet molecules are restricted and untested. r²SCAN has no exact exchange, and usually puts barriers too low. Spin–orbit coupling is left out, but for the levels of free O, OH and halogen atoms, which are from separate first-order PBE0 runs in our DFT code.", "thermal_terms": "Ideal gases at 1 bar, of rigid rotors with unscaled harmonic vibrations, each in one conformer. The entropy of modes under about 100 cm⁻¹ is damped by Grimme's formula. All the methods share these terms.", "rates": "Transition-state theory from the free reactants over each saddle, with Eckart's tunnelling. That is in series with their meeting, as hard spheres 5 Å across, and with the products' parting, by detailed balance with such a meeting (or for a single product, with its falling apart at kT/h). They're forward rates, in the limit of high pressure, with any complex in a steady state. An error of 10 kJ/mol changes one eightfold at 300 °C. The shared entropies' error can be tenfold too, and isn't in the spread."}, "known_errors": ["Against measurements on small molecules, ωB97M-V missed three of our five marks. Its reaction enthalpies are off by 7 kJ/mol on average (8%) in 27 cases with no transition metal, which passed, and by 20 (24%) in 14 with one, which missed. Its 16 rates of abstraction are off threefold on average, which passed. Its 12 other rates are off twentyfold, and their changes between like cases by 106%, which missed. The worst are its only two of transition metals: Ti(NMe2)4 with NH3 is ten million times too slow, for no known reason, and Fe(CO)4 with H2, which changes spin, 20,000 times too fast. Its 20 activation energies are off by 7 kJ/mol (42%), which missed. In that order CCSD(T), which lacks that Ti case, is off by 6%, 16%, elevenfold, eightfold and 21%. Four more cases have no calculated rate. Nearly all the rates are of silanes and germanes, and none is of Mo, W, Ru, Rh or Ir, nor of an exchange between centres, a silylation, an addition to an oxo or a transfer of O.", "In 47 random cases with a rate, most of them small, a separate search from other random starts gave one over ten times higher in 1 (2%), by 300,000 times, and over ten times lower in 2.", "DFT refines only the potential's lowest saddle for a stage, unless that fails. "], "molecules": {"Ni(CH2CHCH2)Cp": {"spin": "singlet", "reacting_bonds": ["Ni–C 1.94 Å, order 0.55; summed over that group's 3 donor atoms, 1.96"], "charges_e": ["Ni +0.10"], "dipole_D": 0.98, "symmetry_number": 1}, "SiH3N(CH3)2": {"spin": "singlet", "reacting_bonds": ["Si–N 1.72 Å, order 1.11"], "charges_e": ["Si +0.34"], "dipole_D": 1.06, "symmetry_number": 1}, "Ni(N(CH3)2)Cp": {"spin": "triplet", "other_spins_over_it_kJ_mol": {"singlet, as one determinant that mixes spins (⟨S²⟩ is 1.00 in ωB97M-V), so the pure spin's gap can be twice this": {"ωB97M-V": 39.5, "PW6B95-D3(BJ)": 33.9, "PBE0-D3(BJ)": 34.5, "r²SCAN-D4": 28.3}}, "reacting_bonds": ["Ni–N 1.79 Å, order 1.02"], "charges_e": ["Ni +0.25"], "dipole_D": 0.75, "symmetry_number": 1}, "SiH3CH2CHCH2": {"spin": "singlet", "reacting_bonds": ["Si–C 1.88 Å, order 1.03"], "charges_e": ["Si +0.31"], "dipole_D": 0.57, "symmetry_number": 1}}, "reaction_enthalpy_at_298_K_kJ_mol": {"ωB97M-V": 87.4, "PW6B95-D3(BJ)": 84.7, "PBE0-D3(BJ)": 79.2, "r²SCAN-D4": 112.6, "range": "33.4 kJ/mol, 37% of their mean size", "signs": "agree"}, "of_which_zero_point_kJ_mol": -5.6, "reaction_entropy_at_298_K_J_mol_K": 38.4, "ωB97M-V_reaction_free_energy_at_1_bar_kJ_mol": {"100 °C": 73.6, "200 °C": 70.4, "300 °C": 67.3, "400 °C": 64.2}, "paths": [{"whole_spin": "singlet", "tries": 288, "path": "The lowest found. A lower one may exist.", "stages": [{"saddle_between": "an intermediate with both the old and the new bonds and the products' complex, by descents in DFT", "imaginary_mode_cm-1": "114i", "enthalpy_over_the_free_reactants_at_298_K_kJ_mol": {"ωB97M-V": 126.7, "PW6B95-D3(BJ)": 123.8, "PBE0-D3(BJ)": 119.6, "r²SCAN-D4": 143.4, "range": "23.8 kJ/mol, 19% of their mean size", "signs": "agree"}, "of_which_zero_point_kJ_mol": -0.8, "entropy_at_298_K_J_mol_K": -175.2, "parting": ["Ni–C 2.65 Å, order 0.10", "Si–N 2.51 Å, order 0.18"], "forming": ["Ni–N 1.83 Å, order 0.77", "Si–C 1.91 Å, order 0.95"], "charge_on_the_first_reactants_atoms_e": 0.14, "spin_on_them": 0.13, "structure_Å": "Ni 0.00 0.00 0.00; C 1.34 4.34 1.22; H 2.37 4.69 1.32; H 0.54 5.09 1.31; C 1.06 3.05 1.03; H 1.89 2.33 0.97; C -0.32 2.46 0.94; H -0.44 1.92 -0.03; H -1.07 3.27 0.87; C 0.79 -0.54 -1.93; H 0.30 -0.31 -2.87; C 1.74 0.28 -1.25; H 2.10 1.25 -1.58; C 2.17 -0.41 -0.07; H 2.89 -0.04 0.66; C 1.45 -1.62 0.02; H 1.52 -2.36 0.82; C 0.57 -1.69 -1.12; H -0.12 -2.50 -1.34; C -2.78 0.13 0.33; H -3.58 0.25 1.09; H -3.15 -0.60 -0.42; H -2.66 1.10 -0.18; N -1.54 -0.30 0.95; C -1.71 -1.54 1.67; H -2.03 -2.37 1.01; H -0.77 -1.83 2.16; H -2.48 -1.43 2.46; Si -0.77 1.50 2.53; H 0.14 0.38 2.89; H -2.22 1.29 2.81; H -0.40 2.56 3.54"}], "lowest_complexes_found": [{"what": "the products' complex", "enthalpy_over_the_free_reactants_at_298_K_kJ_mol": {"ωB97M-V": 54.5, "PW6B95-D3(BJ)": 58.4, "PBE0-D3(BJ)": 52.1, "r²SCAN-D4": 48.8, "range": "9.6 kJ/mol, 18% of their mean size", "signs": "agree"}, "entropy_at_298_K_J_mol_K": -211.3, "parting": ["Ni–C 2.03 Å, order 0.62; summed over that group's 3 donor atoms, 1.17", "Si–N 2.42 Å, order 0.25"], "forming": ["Ni–N 1.89 Å, order 0.67", "Si–C 1.90 Å, order 1.00"], "charge_on_the_first_reactants_atoms_e": 0.18}]}, {"whole_spin": "triplet", "tries": 202, "path": "The lowest that one search found. A lower one may exist.", "another_search": "Those tries were in two searches, and the other's path is 0.4 powers of ten slower at 300 °C in ωB97M-V.", "stages": [{"saddle_between": "the reactants' complex and the products' complex, by descents on the potential, whose saddle is like this one", "imaginary_mode_cm-1": "230i", "enthalpy_over_the_free_reactants_at_298_K_kJ_mol": {"ωB97M-V": 106.5, "PW6B95-D3(BJ)": 107.1, "PBE0-D3(BJ)": 100.1, "r²SCAN-D4": 137.7, "range": "37.6 kJ/mol, 33% of their mean size", "signs": "agree"}, "of_which_zero_point_kJ_mol": 3.9, "entropy_at_298_K_J_mol_K": -187.0, "parting": ["Ni–C 2.32 Å, order 0.43; summed over that group's 3 donor atoms, 0.74", "Si–N 1.95 Å, order 0.60"], "forming": ["Ni–N 2.02 Å, order 0.53", "Si–C 2.06 Å, order 0.77"], "charge_on_the_first_reactants_atoms_e": 0.18, "spin_on_them": 1.9, "structure_Å": "Ni 0.00 0.00 0.00; C -2.90 -1.12 -0.01; H -3.42 -1.14 -0.98; H -3.56 -1.56 0.76; C -1.62 -1.81 -0.03; H -1.29 -2.24 0.93; C -0.73 -1.92 -1.07; H -1.01 -1.62 -2.08; H 0.18 -2.52 -0.97; C 1.04 -0.34 1.92; H 0.53 -0.74 2.79; C 1.71 -1.09 0.92; H 1.79 -2.18 0.88; C 2.19 -0.19 -0.07; H 2.73 -0.46 -0.98; C 1.85 1.13 0.35; H 2.09 2.05 -0.19; C 1.15 1.04 1.57; H 0.73 1.87 2.15; C -1.91 1.09 -1.96; H -1.07 1.29 -2.65; H -2.28 0.08 -2.15; H -2.71 1.81 -2.20; N -1.48 1.25 -0.56; C -1.03 2.64 -0.39; H -1.83 3.35 -0.67; H -0.76 2.84 0.65; H -0.15 2.83 -1.03; Si -2.90 0.81 0.71; H -4.41 0.67 0.69; H -2.99 2.32 0.97; H -2.26 0.41 2.01"}]}], "rates": {"whole_spin": "triplet", "°C": [100, 200, 300, 400], "log10_rate_constant_cm3_per_molecule_and_s": {"ωB97M-V": [-31.1, -27.8, -25.7, -24.1], "PW6B95-D3(BJ)": [-31.2, -27.9, -25.7, -24.1], "PBE0-D3(BJ)": [-30.2, -27.1, -25.1, -23.6], "r²SCAN-D4": [-35.5, -31.3, -28.5, -26.5], "range": [5.3, 4.2, 3.4, 2.9]}, "ωB97M-V_log10_chance_per_collision": [-21.6, -18.4, -16.2, -14.7], "ωB97M-V_limited_at_300_°C_by": "a saddle", "ωB97M-V_tunnelling_factor_at_the_highest_saddle": [1.0, 1.0, 1.0, 1.0]}, "doubts": ["Some of these results are doubtful; see the notes after them."], "notes_on_the_results": {"doubts": ["The singlet saddle mixes spins (⟨S²⟩ is 0.71 in ωB97M-V, for 0), so one determinant describes it poorly, and nothing was projected out.", "In DFT the singlet path stops at an intermediate, and the rest of the way wasn't followed, so a higher saddle may have been missed.", "The rate is the triplet path's, which the reactants in their lowest spins can reach only by a change of spin. That crossing wasn't calculated, and can make it far slower.", "The singlet path, which the reactants enter with no crossing, gives a log10 rate constant of -27.1 at 300 °C in ωB97M-V, which is what would remain if they never crossed on the way in."]}, "run_times": ["search over shapes, conformers and spins, with the learned potential OrbMol-v2, 4 runs (12 to 20 atoms): 20 to 229 s each on 4 vCPUs (AMD EPYC, Intel Xeon).", "ωB97X-D3(BJ) relaxations and vibrations, and single points in four functionals, in PySCF, 2 runs (19 to 20 atoms): 1,217 to 6,055 s each on 8 vCPUs (Intel Xeon).", "ωB97X-D3(BJ) relaxations and vibrations, and single points in four functionals, in PySCF, 2 runs (12 to 13 atoms): 223 to 245 s each on 4 vCPUs (AMD EPYC, Intel Xeon).", "search for a reaction's path, with the learned potential OrbMol-v2, 4 runs (32 atoms): 1,415 to 5,788 s each on 16 vCPUs (AMD EPYC, Intel Xeon).", "ωB97X-D3(BJ) saddle search and vibrations, and single points in four functionals, in PySCF, 3 runs (32 atoms): 11,811 to 13,348 s each on 16 vCPUs (AMD EPYC).", "ωB97X-D3(BJ) relaxation of a complex, its vibrations, and single points in four functionals, in PySCF (32 atoms): 5,634 s on 16 vCPUs (AMD EPYC)."]}